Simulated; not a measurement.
{"series": "Thermal ALD from CoCl2 and SiH3Cl", "what_changes": "the film or its face", "about": "These values are gathered from the members' own records, and the series may have further members that aren't given here. A pair of members is compared in the methods that have both. The methods disagree on it if two put it in opposite orders, each by more than any stated margin, and it's otherwise too close to tell if one is within that margin. Signs are counted likewise. A percentage is null where the mean size is within the margin. Agreement between methods doesn't show that they're right.", "quantities": [{"quantity": "the lowest temperature at which the film grows, limited or not, in K", "methods_and_checks": ["Our own mean-field simulations of thermal ALD on one face of the film, every 25 °C from 50 to 650 °C, with rate constants from plane-wave DFT: rev-vdW-DF2's structures and vibrations, and each functional's single points. Doses are 10 Pa of the precursor for 2 s and 100 Pa of each co-reactant for 10 s. optB88-vdW is close kin to rev-vdW-DF2, and RPBE has no dispersion, which can give a molecule a false barrier to landing. The model has only the film's own surface and buries free carbon only where a quantity says so, so it can miss the decomposition that ends a real window. It assumes that by-products never return, so that an uphill cycle can run, that a dose of Si or B limits itself, and that just one layer of a compound film can react in a cycle, and mixes freely. It also assumes that H and a co-reactant's own species don't crowd the precursor's, though in DFT's layers they do. Many windows rest on that, so a note gives rev-vdW-DF2's value with shared crowding where it differs. Each cycle has its own list of steps, whose choice can change a carbon-bearing precursor's growth hundreds of times, and decide whether there is any. A full layer can jam, since a step's products need their whole size in it, which can give a false lack of growth. Growth can be very sensitive to those sizes: making one residue 7% smaller cut one cycle's a hundredfold, and giving fragments that differ only in H their own sizes, in place of one, moved some onsets by over 200 K, in several functionals alike. Growth counts as the film's where it's near its composition, the precursor doesn't go on depositing with its residues, and no one foreign solid stays favoured, with over one atom a nm² of its foreign elements on the face, through all the doses (in unlimited growth, the precursor's) of the last cycle, or of most of the last ones where they swing. One usually is after some dose, so a real film may be impure. Growth doesn't count as self-limited where a longer dose of the precursor, or of a co-reactant with Al or Zn, was found to raise the deposit steeply, to several layers. All four functionals put every checked deposition from a halide, a carbonyl or RuO4 too far uphill, by about half of its enthalpy's mean size, so a lack of growth, or etching, may be false even where they agree. This model missed our pass mark against published processes (70% of each outcome right, and temperatures within 50 K, better than guessing their median and 75% in order). So did an earlier version, whose cases guided its changes. It ran at its own doses, on flat faces, and is fitted to no case, but wasn't built blind to any. Growth counted, self-limited or not, at any temperature that the paper tried, unless one foreign solid stayed favoured. The figures are rev-vdW-DF2's. Its new cases are too few for a pass. Of 6 processes that grew the metal, it grew it in 3, but all of those are just old cases with one more dose. In 6 that grew an oxide or a nitride, it grew no metal, but nothing else either. For 7 precursors, its temperatures of decomposition were a mean 219 K from the published ones (42% of the absolute temperature; +162 K with its sign), or 120 K (23%; +40 K) if their carbon can become graphite, against 85 K for guessing their median. Many of the published ones are only upper bounds, and one is disputed. On the old cases, which are no test of the changes, it grew the metal in 19 of the 24 that did (RPBE in 4, and rev-vdW-DF2 in 2 if every adsorbate crowds every other), and wrongly in 3 of the 11 that didn't. It was off by 78 K (16%; +58 K) in 18 lowest reported temperatures of growth, against 47 K for guessing, and by 267 K (50%; +255 K) in 8 of decomposition, or 126 K (24%; +37 K) with graphite, against 86 K. Temperatures outside 50 to 650 °C count as those ends, and without graphite 9 of the 15 precursors didn't decompose below 650 °C. Most of the processes that grew the metal burn the ligands of Ru, Rh or Ir, and none confirms the model's growth from a chloride, or of a silicide or an aluminide. The model also missed our pass mark on published processes for Co, Cu, Ni, Pt, W and four nitrides, with no silicide or aluminide among them. They were listed beforehand, but the model was then changed after runs on closely related cycles, and a few weren't calculated. In rev-vdW-DF2 it grew the metal in 13 of 15 that did (7 if every adsorbate crowds every other, and 4 in RPBE), though two of those were only a Cu precursor's own decomposition. The count stayed at 13 until more of nitrogen's steps were added, which made it 14, but that came after these results had been seen, so the gain is no test. It grew the metal in just 2 of 12 more that had been set aside as poorer tests. It grew a conducting nitride in 2 of 10 that did, and only from 450 °C. Of 28 that gave an oxide, another nitride or nothing, it wrongly grew the conductor in 11 (4 with that crowding), and nothing in 14. With O₂ or O₃ as the only co-reactant, all 12 processes of Co, Cu, Ni and W really gave oxides, but it gave the metal in 7. It was off by a mean 122 K (23% of the absolute temperature; +89 K with its sign) in 11 lowest reported temperatures of growth, most of all on the nitrides, against 79 K for guessing their median. In 11 temperatures of decomposition, many only bounds and none on Cu or Ni, it was off by 264 K (51%; +264 K), or 135 K (26%; +84 K) with graphite, against 66 K. Those figures count as 650 °C the 2 that didn't grow below that, and the 7 that didn't decompose (1 with graphite)."], "members": [{"member": "CoSi(100)", "note": "None up to 923 K in rev-vdW-DF2, r²SCAN+rVV10, optB88-vdW and RPBE. For this halide the functionals may err downhill. rev-vdW-DF2's enthalpy of 1/2 [CoCl2]2(g) → Co(s) + Cl2(g) at 25 °C is 0.99 eV, 40% under ωB97M-V's 1.66 (which uses the metal's measured sublimation), and optB88-vdW's is near it. So their growth, above all by the precursor alone, may be false or begin too cold. Any metal from the precursor by itself grows at this compound face's rates, though it would soon cover the face, so such growth may be false. In rev-vdW-DF2 CoCl2's dose is over 10,000 times its vapour pressure at 50 to 225 °C, so it would probably just condense there. The model doesn't let it, so any growth there may be false. In rev-vdW-DF2 at 225 to 400 °C a dose converts or removes nearly all of the main solid in the one layer within reach, so with a deeper reach it might go on."}, {"member": "CoSi₂(110)", "note": "Perhaps lower in rev-vdW-DF2 and optB88-vdW. With shared crowding, 423 K. At 125 °C rev-vdW-DF2 favours solid CoCl2 after CoCl2, by 0.15 eV an atom. The model keeps such atoms on top, for another dose to remove, so a real film may be less pure, or that solid. For this halide the functionals may err downhill. rev-vdW-DF2's enthalpy of 1/2 [CoCl2]2(g) → Co(s) + Cl2(g) at 25 °C is 0.99 eV, 40% under ωB97M-V's 1.66 (which uses the metal's measured sublimation), and optB88-vdW's is near it. So their growth, above all by the precursor alone, may be false or begin too cold. Any metal from the precursor by itself grows at this compound face's rates, though it would soon cover the face, so such growth may be false. In rev-vdW-DF2 CoCl2's dose is over 10,000 times its vapour pressure at 50 to 225 °C, so it would probably just condense there. The model doesn't let it, so any growth there may be false. At 125 °C in r²SCAN+rVV10 the cycles don't settle, but swing, and their mean is given. Such swings need the model's uniform layer, and may not be real. In rev-vdW-DF2 at 50 to 400 °C a dose converts or removes nearly all of the main solid in the one layer within reach, so with a deeper reach it might go on. Near or below the simulated amounts of SiCl*, DFT's layers rebuild the face or react, so their saturation is unsure, and a real face may go on reacting.", "rev-vdW-DF2": 323.0, "r²SCAN+rVV10": 398.0, "optB88-vdW": 323.0, "RPBE": 473.0}, {"member": "CoSi₂(111)", "note": "None up to 923 K in RPBE. With shared crowding, 573 K. At 250 °C rev-vdW-DF2 favours solid CoCl2 after CoCl2, by 0.08 eV an atom. The model keeps such atoms on top, for another dose to remove, so a real film may be less pure, or that solid. For this halide the functionals may err downhill. rev-vdW-DF2's enthalpy of 1/2 [CoCl2]2(g) → Co(s) + Cl2(g) at 25 °C is 0.99 eV, 40% under ωB97M-V's 1.66 (which uses the metal's measured sublimation), and optB88-vdW's is near it. So their growth, above all by the precursor alone, may be false or begin too cold. Any metal from the precursor by itself grows at this compound face's rates, though it would soon cover the face, so such growth may be false. In rev-vdW-DF2 CoCl2's dose is over 10,000 times its vapour pressure at 50 to 225 °C, so it would probably just condense there. The model doesn't let it, so any growth there may be false. At 225 °C in optB88-vdW the cycles don't settle, but swing, and their mean is given. Such swings need the model's uniform layer, and may not be real. In rev-vdW-DF2 at 200 to 400 °C a dose converts or removes nearly all of the main solid in the one layer within reach, so with a deeper reach it might go on. Near or below the simulated amounts of Cl*, DFT's layers rebuild the face or react, so their saturation is unsure, and a real face may go on reacting.", "rev-vdW-DF2": 498.0, "r²SCAN+rVV10": 573.0, "optB88-vdW": 498.0}], "agreement": {"margin": 25.0, "all methods but RPBE": {"on_each_member's_sign": {"agree": 2, "disagree": 0}, "on_each_pair's_order": {"agree": 1, "disagree": 0}}, "all methods": {"on_each_member's_sign": {"agree": 2, "disagree": 0}, "on_each_pair's_order": {"agree": 1, "disagree": 0}}, "r²SCAN+rVV10 against rev-vdW-DF2": {"on_each_member's_sign": {"agree": 2, "disagree": 0}, "on_each_pair's_order": {"agree": 1, "disagree": 0}, "mean_difference": 75.0, "mean_absolute_difference_as_percent_of_the_mean_size": 18.3, "mean_absolute_difference_in_changes_between_members_as_percent_of_their_mean_size": 0.0}, "optB88-vdW against rev-vdW-DF2": {"on_each_member's_sign": {"agree": 2, "disagree": 0}, "on_each_pair's_order": {"agree": 1, "disagree": 0}, "mean_difference": 0.0, "mean_absolute_difference_as_percent_of_the_mean_size": 0.0, "mean_absolute_difference_in_changes_between_members_as_percent_of_their_mean_size": 0.0}}}, {"quantity": "the lowest temperature at which the precursor by itself goes on depositing its metal, or a carbide, nitride, oxide or phosphide of it, in K", "methods_and_checks": ["Our own mean-field simulations of thermal ALD on one face of the film, every 25 °C from 50 to 650 °C, with rate constants from plane-wave DFT: rev-vdW-DF2's structures and vibrations, and each functional's single points. Doses are 10 Pa of the precursor for 2 s and 100 Pa of each co-reactant for 10 s. optB88-vdW is close kin to rev-vdW-DF2, and RPBE has no dispersion, which can give a molecule a false barrier to landing. The model has only the film's own surface and buries free carbon only where a quantity says so, so it can miss the decomposition that ends a real window. It assumes that by-products never return, so that an uphill cycle can run, that a dose of Si or B limits itself, and that just one layer of a compound film can react in a cycle, and mixes freely. It also assumes that H and a co-reactant's own species don't crowd the precursor's, though in DFT's layers they do. Many windows rest on that, so a note gives rev-vdW-DF2's value with shared crowding where it differs. Each cycle has its own list of steps, whose choice can change a carbon-bearing precursor's growth hundreds of times, and decide whether there is any. A full layer can jam, since a step's products need their whole size in it, which can give a false lack of growth. Growth can be very sensitive to those sizes: making one residue 7% smaller cut one cycle's a hundredfold, and giving fragments that differ only in H their own sizes, in place of one, moved some onsets by over 200 K, in several functionals alike. Growth counts as the film's where it's near its composition, the precursor doesn't go on depositing with its residues, and no one foreign solid stays favoured, with over one atom a nm² of its foreign elements on the face, through all the doses (in unlimited growth, the precursor's) of the last cycle, or of most of the last ones where they swing. One usually is after some dose, so a real film may be impure. Growth doesn't count as self-limited where a longer dose of the precursor, or of a co-reactant with Al or Zn, was found to raise the deposit steeply, to several layers. All four functionals put every checked deposition from a halide, a carbonyl or RuO4 too far uphill, by about half of its enthalpy's mean size, so a lack of growth, or etching, may be false even where they agree. This model missed our pass mark against published processes (70% of each outcome right, and temperatures within 50 K, better than guessing their median and 75% in order). So did an earlier version, whose cases guided its changes. It ran at its own doses, on flat faces, and is fitted to no case, but wasn't built blind to any. Growth counted, self-limited or not, at any temperature that the paper tried, unless one foreign solid stayed favoured. The figures are rev-vdW-DF2's. Its new cases are too few for a pass. Of 6 processes that grew the metal, it grew it in 3, but all of those are just old cases with one more dose. In 6 that grew an oxide or a nitride, it grew no metal, but nothing else either. For 7 precursors, its temperatures of decomposition were a mean 219 K from the published ones (42% of the absolute temperature; +162 K with its sign), or 120 K (23%; +40 K) if their carbon can become graphite, against 85 K for guessing their median. Many of the published ones are only upper bounds, and one is disputed. On the old cases, which are no test of the changes, it grew the metal in 19 of the 24 that did (RPBE in 4, and rev-vdW-DF2 in 2 if every adsorbate crowds every other), and wrongly in 3 of the 11 that didn't. It was off by 78 K (16%; +58 K) in 18 lowest reported temperatures of growth, against 47 K for guessing, and by 267 K (50%; +255 K) in 8 of decomposition, or 126 K (24%; +37 K) with graphite, against 86 K. Temperatures outside 50 to 650 °C count as those ends, and without graphite 9 of the 15 precursors didn't decompose below 650 °C. Most of the processes that grew the metal burn the ligands of Ru, Rh or Ir, and none confirms the model's growth from a chloride, or of a silicide or an aluminide. The model also missed our pass mark on published processes for Co, Cu, Ni, Pt, W and four nitrides, with no silicide or aluminide among them. They were listed beforehand, but the model was then changed after runs on closely related cycles, and a few weren't calculated. In rev-vdW-DF2 it grew the metal in 13 of 15 that did (7 if every adsorbate crowds every other, and 4 in RPBE), though two of those were only a Cu precursor's own decomposition. The count stayed at 13 until more of nitrogen's steps were added, which made it 14, but that came after these results had been seen, so the gain is no test. It grew the metal in just 2 of 12 more that had been set aside as poorer tests. It grew a conducting nitride in 2 of 10 that did, and only from 450 °C. Of 28 that gave an oxide, another nitride or nothing, it wrongly grew the conductor in 11 (4 with that crowding), and nothing in 14. With O₂ or O₃ as the only co-reactant, all 12 processes of Co, Cu, Ni and W really gave oxides, but it gave the metal in 7. It was off by a mean 122 K (23% of the absolute temperature; +89 K with its sign) in 11 lowest reported temperatures of growth, most of all on the nitrides, against 79 K for guessing their median. In 11 temperatures of decomposition, many only bounds and none on Cu or Ni, it was off by 264 K (51%; +264 K), or 135 K (26%; +84 K) with graphite, against 66 K. Those figures count as 650 °C the 2 that didn't grow below that, and the 7 that didn't decompose (1 with graphite)."], "members": [{"member": "CoSi(100)", "note": "None up to 923 K in r²SCAN+rVV10 and RPBE. For this halide the functionals may err downhill. rev-vdW-DF2's enthalpy of 1/2 [CoCl2]2(g) → Co(s) + Cl2(g) at 25 °C is 0.99 eV, 40% under ωB97M-V's 1.66 (which uses the metal's measured sublimation), and optB88-vdW's is near it. So their growth, above all by the precursor alone, may be false or begin too cold. Any metal from the precursor by itself grows at this compound face's rates, though it would soon cover the face, so such growth may be false. In rev-vdW-DF2 CoCl2's dose is over 10,000 times its vapour pressure at 50 to 225 °C, so it would probably just condense there. The model doesn't let it, so any growth there may be false.", "rev-vdW-DF2": 623.0, "optB88-vdW": 648.0}, {"member": "CoSi₂(110)", "note": "None up to 923 K in r²SCAN+rVV10 and RPBE. For this halide the functionals may err downhill. rev-vdW-DF2's enthalpy of 1/2 [CoCl2]2(g) → Co(s) + Cl2(g) at 25 °C is 0.99 eV, 40% under ωB97M-V's 1.66 (which uses the metal's measured sublimation), and optB88-vdW's is near it. So their growth, above all by the precursor alone, may be false or begin too cold. Any metal from the precursor by itself grows at this compound face's rates, though it would soon cover the face, so such growth may be false. In rev-vdW-DF2 CoCl2's dose is over 10,000 times its vapour pressure at 50 to 225 °C, so it would probably just condense there. The model doesn't let it, so any growth there may be false.", "rev-vdW-DF2": 523.0, "optB88-vdW": 598.0}, {"member": "CoSi₂(111)", "note": "None up to 923 K in r²SCAN+rVV10 and RPBE. For this halide the functionals may err downhill. rev-vdW-DF2's enthalpy of 1/2 [CoCl2]2(g) → Co(s) + Cl2(g) at 25 °C is 0.99 eV, 40% under ωB97M-V's 1.66 (which uses the metal's measured sublimation), and optB88-vdW's is near it. So their growth, above all by the precursor alone, may be false or begin too cold. Any metal from the precursor by itself grows at this compound face's rates, though it would soon cover the face, so such growth may be false. In rev-vdW-DF2 CoCl2's dose is over 10,000 times its vapour pressure at 50 to 225 °C, so it would probably just condense there. The model doesn't let it, so any growth there may be false. Near or below the simulated amounts of Cl*, DFT's layers rebuild the face or react, so their saturation is unsure, and a real face may go on reacting.", "rev-vdW-DF2": 523.0, "optB88-vdW": 598.0}], "agreement": {"margin": 25.0, "optB88-vdW against rev-vdW-DF2": {"on_each_member's_sign": {"agree": 3, "disagree": 0}, "on_each_pair's_order": {"agree": 2, "disagree": 0, "too_close_to_tell": 1}, "mean_difference": 58.3, "mean_absolute_difference_as_percent_of_the_mean_size": 10.5, "mean_absolute_difference_in_changes_between_members_as_percent_of_their_mean_size": 50.0}}}, {"quantity": "the width of the film's window of self-limited growth up to 400 °C, in K (25 for each temperature in it)", "methods_and_checks": ["Our own mean-field simulations of thermal ALD on one face of the film, every 25 °C from 50 to 650 °C, with rate constants from plane-wave DFT: rev-vdW-DF2's structures and vibrations, and each functional's single points. Doses are 10 Pa of the precursor for 2 s and 100 Pa of each co-reactant for 10 s. optB88-vdW is close kin to rev-vdW-DF2, and RPBE has no dispersion, which can give a molecule a false barrier to landing. The model has only the film's own surface and buries free carbon only where a quantity says so, so it can miss the decomposition that ends a real window. It assumes that by-products never return, so that an uphill cycle can run, that a dose of Si or B limits itself, and that just one layer of a compound film can react in a cycle, and mixes freely. It also assumes that H and a co-reactant's own species don't crowd the precursor's, though in DFT's layers they do. Many windows rest on that, so a note gives rev-vdW-DF2's value with shared crowding where it differs. Each cycle has its own list of steps, whose choice can change a carbon-bearing precursor's growth hundreds of times, and decide whether there is any. A full layer can jam, since a step's products need their whole size in it, which can give a false lack of growth. Growth can be very sensitive to those sizes: making one residue 7% smaller cut one cycle's a hundredfold, and giving fragments that differ only in H their own sizes, in place of one, moved some onsets by over 200 K, in several functionals alike. Growth counts as the film's where it's near its composition, the precursor doesn't go on depositing with its residues, and no one foreign solid stays favoured, with over one atom a nm² of its foreign elements on the face, through all the doses (in unlimited growth, the precursor's) of the last cycle, or of most of the last ones where they swing. One usually is after some dose, so a real film may be impure. Growth doesn't count as self-limited where a longer dose of the precursor, or of a co-reactant with Al or Zn, was found to raise the deposit steeply, to several layers. All four functionals put every checked deposition from a halide, a carbonyl or RuO4 too far uphill, by about half of its enthalpy's mean size, so a lack of growth, or etching, may be false even where they agree. This model missed our pass mark against published processes (70% of each outcome right, and temperatures within 50 K, better than guessing their median and 75% in order). So did an earlier version, whose cases guided its changes. It ran at its own doses, on flat faces, and is fitted to no case, but wasn't built blind to any. Growth counted, self-limited or not, at any temperature that the paper tried, unless one foreign solid stayed favoured. The figures are rev-vdW-DF2's. Its new cases are too few for a pass. Of 6 processes that grew the metal, it grew it in 3, but all of those are just old cases with one more dose. In 6 that grew an oxide or a nitride, it grew no metal, but nothing else either. For 7 precursors, its temperatures of decomposition were a mean 219 K from the published ones (42% of the absolute temperature; +162 K with its sign), or 120 K (23%; +40 K) if their carbon can become graphite, against 85 K for guessing their median. Many of the published ones are only upper bounds, and one is disputed. On the old cases, which are no test of the changes, it grew the metal in 19 of the 24 that did (RPBE in 4, and rev-vdW-DF2 in 2 if every adsorbate crowds every other), and wrongly in 3 of the 11 that didn't. It was off by 78 K (16%; +58 K) in 18 lowest reported temperatures of growth, against 47 K for guessing, and by 267 K (50%; +255 K) in 8 of decomposition, or 126 K (24%; +37 K) with graphite, against 86 K. Temperatures outside 50 to 650 °C count as those ends, and without graphite 9 of the 15 precursors didn't decompose below 650 °C. Most of the processes that grew the metal burn the ligands of Ru, Rh or Ir, and none confirms the model's growth from a chloride, or of a silicide or an aluminide. The model also missed our pass mark on published processes for Co, Cu, Ni, Pt, W and four nitrides, with no silicide or aluminide among them. They were listed beforehand, but the model was then changed after runs on closely related cycles, and a few weren't calculated. In rev-vdW-DF2 it grew the metal in 13 of 15 that did (7 if every adsorbate crowds every other, and 4 in RPBE), though two of those were only a Cu precursor's own decomposition. The count stayed at 13 until more of nitrogen's steps were added, which made it 14, but that came after these results had been seen, so the gain is no test. It grew the metal in just 2 of 12 more that had been set aside as poorer tests. It grew a conducting nitride in 2 of 10 that did, and only from 450 °C. Of 28 that gave an oxide, another nitride or nothing, it wrongly grew the conductor in 11 (4 with that crowding), and nothing in 14. With O₂ or O₃ as the only co-reactant, all 12 processes of Co, Cu, Ni and W really gave oxides, but it gave the metal in 7. It was off by a mean 122 K (23% of the absolute temperature; +89 K with its sign) in 11 lowest reported temperatures of growth, most of all on the nitrides, against 79 K for guessing their median. In 11 temperatures of decomposition, many only bounds and none on Cu or Ni, it was off by 264 K (51%; +264 K), or 135 K (26%; +84 K) with graphite, against 66 K. Those figures count as 650 °C the 2 that didn't grow below that, and the 7 that didn't decompose (1 with graphite)."], "members": [{"member": "CoSi(100)", "note": "For this halide the functionals may err downhill. rev-vdW-DF2's enthalpy of 1/2 [CoCl2]2(g) → Co(s) + Cl2(g) at 25 °C is 0.99 eV, 40% under ωB97M-V's 1.66 (which uses the metal's measured sublimation), and optB88-vdW's is near it. So their growth, above all by the precursor alone, may be false or begin too cold. Any metal from the precursor by itself grows at this compound face's rates, though it would soon cover the face, so such growth may be false. In rev-vdW-DF2 CoCl2's dose is over 10,000 times its vapour pressure at 50 to 225 °C, so it would probably just condense there. The model doesn't let it, so any growth there may be false. In rev-vdW-DF2 at 225 to 400 °C a dose converts or removes nearly all of the main solid in the one layer within reach, so with a deeper reach it might go on.", "rev-vdW-DF2": 0.0, "r²SCAN+rVV10": 0.0, "optB88-vdW": 0.0, "RPBE": 0.0}, {"member": "CoSi₂(110)", "note": "With shared crowding, 225 K. At 125 °C rev-vdW-DF2 favours solid CoCl2 after CoCl2, by 0.15 eV an atom. The model keeps such atoms on top, for another dose to remove, so a real film may be less pure, or that solid. For this halide the functionals may err downhill. rev-vdW-DF2's enthalpy of 1/2 [CoCl2]2(g) → Co(s) + Cl2(g) at 25 °C is 0.99 eV, 40% under ωB97M-V's 1.66 (which uses the metal's measured sublimation), and optB88-vdW's is near it. So their growth, above all by the precursor alone, may be false or begin too cold. Any metal from the precursor by itself grows at this compound face's rates, though it would soon cover the face, so such growth may be false. In rev-vdW-DF2 CoCl2's dose is over 10,000 times its vapour pressure at 50 to 225 °C, so it would probably just condense there. The model doesn't let it, so any growth there may be false. At 125 °C in r²SCAN+rVV10 the cycles don't settle, but swing, and their mean is given. Such swings need the model's uniform layer, and may not be real. In rev-vdW-DF2 at 50 to 400 °C a dose converts or removes nearly all of the main solid in the one layer within reach, so with a deeper reach it might go on. Near or below the simulated amounts of SiCl*, DFT's layers rebuild the face or react, so their saturation is unsure, and a real face may go on reacting.", "rev-vdW-DF2": 150.0, "r²SCAN+rVV10": 125.0, "optB88-vdW": 100.0, "RPBE": 225.0}, {"member": "CoSi₂(111)", "note": "At 250 °C rev-vdW-DF2 favours solid CoCl2 after CoCl2, by 0.08 eV an atom. The model keeps such atoms on top, for another dose to remove, so a real film may be less pure, or that solid. For this halide the functionals may err downhill. rev-vdW-DF2's enthalpy of 1/2 [CoCl2]2(g) → Co(s) + Cl2(g) at 25 °C is 0.99 eV, 40% under ωB97M-V's 1.66 (which uses the metal's measured sublimation), and optB88-vdW's is near it. So their growth, above all by the precursor alone, may be false or begin too cold. Any metal from the precursor by itself grows at this compound face's rates, though it would soon cover the face, so such growth may be false. In rev-vdW-DF2 CoCl2's dose is over 10,000 times its vapour pressure at 50 to 225 °C, so it would probably just condense there. The model doesn't let it, so any growth there may be false. At 225 °C in optB88-vdW the cycles don't settle, but swing, and their mean is given. Such swings need the model's uniform layer, and may not be real. In rev-vdW-DF2 at 200 to 400 °C a dose converts or removes nearly all of the main solid in the one layer within reach, so with a deeper reach it might go on. Near or below the simulated amounts of Cl*, DFT's layers rebuild the face or react, so their saturation is unsure, and a real face may go on reacting.", "rev-vdW-DF2": 50.0, "r²SCAN+rVV10": 125.0, "optB88-vdW": 50.0, "RPBE": 0.0}], "agreement": {"margin": 25.0, "all methods but RPBE": {"on_each_member's_sign": {"agree": 2, "disagree": 0, "too_close_to_tell": 1}, "on_each_pair's_order": {"agree": 2, "disagree": 0, "too_close_to_tell": 1}}, "all methods": {"on_each_member's_sign": {"agree": 1, "disagree": 0, "too_close_to_tell": 2}, "on_each_pair's_order": {"agree": 1, "disagree": 0, "too_close_to_tell": 2}}, "r²SCAN+rVV10 against rev-vdW-DF2": {"on_each_member's_sign": {"agree": 2, "disagree": 0, "too_close_to_tell": 1}, "on_each_pair's_order": {"agree": 2, "disagree": 0, "too_close_to_tell": 1}, "mean_difference": 16.7, "mean_absolute_difference_as_percent_of_the_mean_size": 50.0, "mean_absolute_difference_in_changes_between_members_as_percent_of_their_mean_size": 66.7}, "optB88-vdW against rev-vdW-DF2": {"on_each_member's_sign": {"agree": 2, "disagree": 0, "too_close_to_tell": 1}, "on_each_pair's_order": {"agree": 3, "disagree": 0}, "mean_difference": -16.7, "mean_absolute_difference_as_percent_of_the_mean_size": 25.0, "mean_absolute_difference_in_changes_between_members_as_percent_of_their_mean_size": 33.3}, "RPBE against rev-vdW-DF2": {"on_each_member's_sign": {"agree": 1, "disagree": 0, "too_close_to_tell": 2}, "on_each_pair's_order": {"agree": 2, "disagree": 0, "too_close_to_tell": 1}, "mean_difference": 8.33, "mean_absolute_difference_as_percent_of_the_mean_size": 62.5, "mean_absolute_difference_in_changes_between_members_as_percent_of_their_mean_size": 83.3}}}]}